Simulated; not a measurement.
{"series": "Adsorption of the radicals CH3, NH2, OH and F on Si(111), with one CH₃ on each top Si atom", "what_changes": "the element", "about": "These values are gathered from the members' own records, and the series may have further members that aren't given here. A pair of members is compared in the methods that have both. The methods disagree on it if two put it in opposite orders, each by more than any stated margin, and it's otherwise too close to tell if one is within that margin. Signs are counted likewise. A percentage is null where the mean size is within the margin. Agreement between methods doesn't show that they're right.", "quantities": [{"quantity": "adsorption energy, in eV", "methods_and_checks": ["Plane-wave PAW DFT, with one adsorbate in a periodic slab's cell. A learned potential proposed the poses, r²SCAN+rVV10 relaxed the best, and the other functionals took its lowest structure, which they relaxed again on metals and left as it was elsewhere, so another form may be lower in them. Each value is for the lowest structure found in which the adsorbate stays whole, counted from the clean slab and the free adsorbate, and is negative for binding. A member that reacted in every start, or in effect in its lowest structure, is missing. Reactions weren't searched for and no barrier was calculated, so a member with no remark on a lower product may be only metastable too. Members can also differ in their cell, as each one's coverage shows, and unlike surfaces in their slab's thickness and in how fully they're ended."], "members": [{"member": "NH2", "note": "0.9 per nm²; N bonded to the surface's Si at 1.73 Å, with 1 Si–Si bond of the slab opened; the search also met a lower product of a reaction, at -0.70 eV in r²SCAN+rVV10; that product may have a partly filled band, so its energy may depend more than usual on the coverage; its class is unchecked against measurements; its own record has a doubt", "r²SCAN+rVV10": -0.3, "rev-vdW-DF2": -0.38, "RPBE-D3": -0.11, "HSE06-D3": -0.28, "ωB97M-V": -0.32}, {"member": "OH", "note": "0.9 per nm²; O bonded to the surface's Si at 1.70 Å, with 1 Si–Si bond of the slab opened, reaching below the outermost atoms; its class is unchecked against measurements", "r²SCAN+rVV10": -1.47, "rev-vdW-DF2": -1.57, "RPBE-D3": -1.19, "HSE06-D3": -1.3, "ωB97M-V": -1.43}, {"member": "F", "note": "0.9 per nm²; F bonded to the surface's Si at 1.67 Å, with 1 Si–Si bond of the slab opened; its class is unchecked against measurements", "r²SCAN+rVV10": -2.96, "rev-vdW-DF2": -3.1, "RPBE-D3": -2.69, "HSE06-D3": -2.69, "ωB97M-V": -2.78}], "agreement": {"margin": 0.05, "all methods": {"on_each_member's_sign": {"agree": 3, "disagree": 0}, "on_each_pair's_order": {"agree": 3, "disagree": 0}}, "rev-vdW-DF2 against r²SCAN+rVV10": {"on_each_member's_sign": {"agree": 3, "disagree": 0}, "on_each_pair's_order": {"agree": 3, "disagree": 0}, "mean_difference": -0.107, "mean_absolute_difference_as_percent_of_the_mean_size": 6.8, "mean_absolute_difference_in_changes_between_members_as_percent_of_their_mean_size": 2.3}, "RPBE-D3 against r²SCAN+rVV10": {"on_each_member's_sign": {"agree": 3, "disagree": 0}, "on_each_pair's_order": {"agree": 3, "disagree": 0}, "mean_difference": 0.247, "mean_absolute_difference_as_percent_of_the_mean_size": 15.6, "mean_absolute_difference_in_changes_between_members_as_percent_of_their_mean_size": 3.4}, "HSE06-D3 against r²SCAN+rVV10": {"on_each_member's_sign": {"agree": 3, "disagree": 0}, "on_each_pair's_order": {"agree": 3, "disagree": 0}, "mean_difference": 0.153, "mean_absolute_difference_as_percent_of_the_mean_size": 9.7, "mean_absolute_difference_in_changes_between_members_as_percent_of_their_mean_size": 9.4}, "ωB97M-V against r²SCAN+rVV10": {"on_each_member's_sign": {"agree": 3, "disagree": 0}, "on_each_pair's_order": {"agree": 3, "disagree": 0}, "mean_difference": 0.0667, "mean_absolute_difference_as_percent_of_the_mean_size": 5.1, "mean_absolute_difference_in_changes_between_members_as_percent_of_their_mean_size": 7.5}}}]}